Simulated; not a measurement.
{"property": "energy of a planar fault", "host": "Mo", "host_structure": "bcc", "fault": "coherent twin boundary on (1 1 2)", "series": ["The coherent twin boundary on (1 1 2) in bcc crystals", "Planar faults in bcc Mo"], "definition": "The energy is the excess over the perfect crystal, for each unit of the fault's area. The crystal is mirrored across the boundary.", "method": "r²SCAN, with plane waves and PAW, in a periodic cell of 28 atoms with no vacuum, and two boundaries in its 36 Å. The learned potential PET-MAD relaxed 28 shaken starts, of which 20 covered the two sides' translations, and 4 in cells doubled in the plane. r²SCAN relaxed the ideal structure, the potential's lowest and a shake of the best, with the atoms and the cell's third vector free. No atom was added or removed. The plane waves faded out smoothly about a cutoff of 450 eV, with Gaussian smearing of 0.2 eV, and energies are taken to zero width. It was relaxed on 15×9×1 k-points, and its energy is on 30×18×3. The DFT code's search for lower electronic states ran on each final structure, on the coarser mesh, and included magnetic ones. PBEsol, RPBE and LDA repeated it as single points on r²SCAN's structures, at 300, 300 and 300 eV. The structures were scaled by 0.993 for PBEsol, 1.008 for RPBE and 0.988 for LDA, which brings the pure host to that functional's own volume. There is no spin–orbit coupling, and no vibration or temperature. Neighbours are listed out to 3.33 Å, or to 1.22 times the nearest one's distance if that is more.", "known_errors": "Boundaries of this sort haven't been checked against measurements. Cells half as long again moved 14 faults' energies by 1.2 mJ/m² (0.5%) on average, and at most by 9 (2.5%). A search with about three times the starts changed none of 19 boundaries drawn at random. A metal's expansion is an estimate, corrected by the finer mesh's stress and a guessed stiffness, and can differ by 0.05 Å from its relaxed structure's.", "fault_energy_mJ_per_m2": {"r2SCAN": 637, "PBEsol": 586, "RPBE": 548, "LDA": 581}, "agreement": "The methods agree on the sign. They span 89, or 15% of their mean size.", "at_the_fault_r2SCAN": {"energy_for_each_cell_of_the_plane_meV": 483.7, "area_of_that_cell_ang2": 12.16, "on_the_coarser_mesh_mJ_per_m2": 643, "expansion_along_the_normal_ang": 0.07, "nearest_inequivalent_atoms": [{"element": "Mo", "height_ang": -5.18, "neighbours_ang": "3 Mo at 2.722, 4 Mo at 2.729, 1 Mo at 2.735, 4 Mo at 3.151, 2 Mo at 3.156", "bader_charge_e": 0.0}, {"element": "Mo", "height_ang": -3.9, "neighbours_ang": "1 Mo at 2.698, 2 Mo at 2.723, 3 Mo at 2.729, 2 Mo at 2.734, 1 Mo at 3.130, 3 Mo at 3.142, 2 Mo at 3.151", "bader_charge_e": 0.02}, {"element": "Mo", "height_ang": -2.61, "neighbours_ang": "2 Mo at 2.711, 1 Mo at 2.719, 2 Mo at 2.729, 2 Mo at 2.734, 1 Mo at 2.762, 4 Mo at 3.143, 1 Mo at 3.150, 1 Mo at 3.186", "bader_charge_e": 0.01}, {"element": "Mo", "height_ang": -1.36, "neighbours_ang": "1 Mo at 2.698, 3 Mo at 2.711, 2 Mo at 2.729, 2 Mo at 2.767, 1 Mo at 3.130, 2 Mo at 3.143, 2 Mo at 3.171", "bader_charge_e": -0.02}, {"element": "Mo", "height_ang": 0.0, "neighbours_ang": "2 Mo at 2.729, 2 Mo at 2.762, 4 Mo at 2.767, 4 Mo at 3.171, 2 Mo at 3.186", "bader_charge_e": 0.0}]}, "starts_on_the_coarser_mesh_r2SCAN": [{"start": "the ideal structure", "atoms": 28, "energy_mJ_per_m2": 643, "sideways_move_from_the_ideal_ang": 0.0, "ended": "as the one given"}, {"start": "the ideal structure", "atoms": 28, "energy_mJ_per_m2": 643, "sideways_move_from_the_ideal_ang": 0.0}, {"start": "the potential's lowest", "atoms": 28, "energy_mJ_per_m2": 642, "sideways_move_from_the_ideal_ang": 0.89}, {"start": "a shake of the best", "atoms": 28, "energy_mJ_per_m2": 643, "sideways_move_from_the_ideal_ang": 0.01}], "perfect_crystal_r2SCAN": {"space_group": "Im-3m (229)", "unstrained_cell_to_which_the_indices_refer": {"a_ang": 3.151, "b_ang": 3.151, "c_ang": 3.151, "alpha": 90.0, "beta": 90.0, "gamma": 90.0}, "bulk_modulus_at_fixed_shape_and_sites_GPa": 272, "atoms": [{"element": "Mo", "neighbours_ang": "8 Mo at 2.729, 6 Mo at 3.151", "bader_charge_e": 0.0}]}, "structure_r2SCAN": {"space_group": "Pmma (51)", "cell_ang": [[2.729, 0.0, 0.0], [0.0, 4.456, 0.0], [0.0, 0.0, 36.151]], "atoms_ang": ["Mo 1.819 0.000 -0.052", "Mo 0.908 2.228 1.233", "Mo -0.002 0.000 2.519", "Mo 1.822 2.228 3.810", "Mo 0.918 0.000 5.088", "Mo -0.006 2.228 6.375", "Mo 1.822 0.000 7.630", "Mo 0.897 2.228 8.986", "Mo 1.822 0.000 10.342", "Mo -0.006 2.228 11.597", "Mo 0.918 0.000 12.884", "Mo 1.822 2.228 14.162", "Mo -0.002 0.000 15.453", "Mo 0.908 2.228 16.739", "Mo 1.819 0.000 18.024", "Mo 0.001 2.228 19.309", "Mo 0.912 0.000 20.595", "Mo 1.816 2.228 21.886", "Mo -0.009 0.000 23.164", "Mo 0.915 2.228 24.451", "Mo 1.816 0.000 25.706", "Mo 0.012 2.228 27.062", "Mo 1.816 0.000 28.417", "Mo 0.915 2.228 29.672", "Mo -0.009 0.000 30.960", "Mo 1.816 2.228 32.237", "Mo 0.912 0.000 33.528", "Mo 0.001 2.228 34.815"]}, "run_times": ["r²SCAN relaxation of the perfect crystal, in the DFT code (1 atoms): 13 s on 8 vCPUs (AMD EPYC).", "a search of a boundary's structures on the learned potential PET-MAD (28 atoms): 36 s on 16 vCPUs (Intel Xeon).", "r²SCAN relaxation of a fault, with single points of it and of the perfect crystal, in the DFT code, in which at least one calculation stopped for want of memory (28 atoms): 1,728 s on 16 vCPUs (AMD EPYC).", "PBEsol search for the perfect crystal's volume, in the DFT code (1 atoms): 5 s on 8 vCPUs (AMD EPYC).", "PBEsol single points on r²SCAN's structures, in the DFT code (28 atoms): 262 s on 16 vCPUs (AMD EPYC).", "RPBE search for the perfect crystal's volume, in the DFT code (1 atoms): 6 s on 8 vCPUs (AMD EPYC).", "RPBE single points on r²SCAN's structures, in the DFT code (28 atoms): 238 s on 16 vCPUs (AMD EPYC).", "LDA search for the perfect crystal's volume, in the DFT code (1 atoms): 5 s on 8 vCPUs (AMD EPYC).", "LDA single points on r²SCAN's structures, in the DFT code (28 atoms): 210 s on 16 vCPUs (AMD EPYC)."]}